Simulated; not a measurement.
{"series": "Single impacts of H at 25 eV on amorphous Al₂O₃, along the normal, aimed at a point 0.1 Å from the highest atom of the first element in the host's formula", "what_changes": "the surface's ending or coverage, and with it the atoms at the aim", "about": "These values are gathered from the members' own records, and the series may have further members that aren't given here. A pair of members is compared in the methods that have both. The methods disagree on it if two put it in opposite orders, each by more than any stated margin, and it's otherwise too close to tell if one is within that margin. Signs are counted likewise. A percentage is null where the mean size is within the margin. Agreement between methods doesn't show that they're right.", "quantities": [{"quantity": "the share of its energy that the projectile takes away, in %", "methods_and_checks": ["Each value is from one trajectory of a neutral atom into a slab at rest, by Born–Oppenheimer dynamics in VASP in the functional that is named. It hasn't been checked against measurements. The periodic cells are small, which can change what leaves and the damage. Such cells were tested against much larger ones with Ar, on a learned potential. Where either cell lost an atom off its top, both lost as many in about 70%. The counts of broken bonds differed by 28% of their mean. Bonds are judged by distance."], "members": [{"member": "a rearranged form of amorphous Al₂O₃ with F", "note": "In r²SCAN: The H is reflected, and keeps 22.01 eV (88.1% of its energy). Nothing else leaves within 95 fs. No bond is left broken or new.", "r²SCAN": 88.1}, {"member": "bare amorphous Al₂O₃", "note": "In r²SCAN: The H is reflected, and keeps 21.91 eV (87.6% of its energy). Nothing else leaves within 88 fs. No bond is left broken or new.", "r²SCAN": 87.6}]}, {"quantity": "the projectile's greatest depth beneath the top layer of Al atoms, in Å", "methods_and_checks": ["Each value is from one trajectory of a neutral atom into a slab at rest, by Born–Oppenheimer dynamics in VASP in the functional that is named. It hasn't been checked against measurements. That layer's height is the one above which the slab at rest has about one such atom per 30 Å²."], "members": [{"member": "a rearranged form of amorphous Al₂O₃ with F", "note": "Its highest Al, which is bonded to 3 O and 1 F, lies 0.9 Å above that layer, and its highest atom of any kind 2.3 Å.", "r²SCAN": -1.64}, {"member": "bare amorphous Al₂O₃", "note": "Its highest Al, which is bonded to 3 O, lies 0.8 Å above that layer, and its highest atom of any kind 1.3 Å.", "r²SCAN": -1.48}]}, {"quantity": "the greatest kinetic energy of any of the slab's atoms, in eV", "methods_and_checks": ["Each value is from one trajectory of a neutral atom into a slab at rest, by Born–Oppenheimer dynamics in VASP in the functional that is named. It hasn't been checked against measurements."], "members": [{"member": "a rearranged form of amorphous Al₂O₃ with F", "r²SCAN": 2.54}, {"member": "bare amorphous Al₂O₃", "r²SCAN": 3.0}]}, {"quantity": "the potential energy at the step with the greatest force on the projectile, in eV", "methods_and_checks": ["Single points in VASP on structures from one r²SCAN trajectory for each member, counted from the slab at rest and the projectile far away. All the methods share those structures, and what an impact leaves is partly chance, so their agreement doesn't make a jump between members a trend. No such energy has been checked against a measurement."], "members": [{"member": "a rearranged form of amorphous Al₂O₃ with F", "r²SCAN": 21.27, "r²SCAN+rVV10": 21.25, "PBEsol": 21.0, "RPBE": 21.46}, {"member": "bare amorphous Al₂O₃", "r²SCAN": 23.83, "r²SCAN+rVV10": 23.81, "PBEsol": 23.62, "RPBE": 24.0}], "agreement": {"margin": 0.2, "all methods": {"on_each_member's_sign": {"agree": 2, "disagree": 0}, "on_each_pair's_order": {"agree": 1, "disagree": 0}}, "r²SCAN+rVV10 against r²SCAN": {"on_each_member's_sign": {"agree": 2, "disagree": 0}, "on_each_pair's_order": {"agree": 1, "disagree": 0}, "mean_difference": -0.02, "mean_absolute_difference_as_percent_of_the_mean_size": 0.1, "mean_absolute_difference_in_changes_between_members_as_percent_of_their_mean_size": 0.0}, "PBEsol against r²SCAN": {"on_each_member's_sign": {"agree": 2, "disagree": 0}, "on_each_pair's_order": {"agree": 1, "disagree": 0}, "mean_difference": -0.24, "mean_absolute_difference_as_percent_of_the_mean_size": 1.1, "mean_absolute_difference_in_changes_between_members_as_percent_of_their_mean_size": 2.3}, "RPBE against r²SCAN": {"on_each_member's_sign": {"agree": 2, "disagree": 0}, "on_each_pair's_order": {"agree": 1, "disagree": 0}, "mean_difference": 0.18, "mean_absolute_difference_as_percent_of_the_mean_size": 0.8, "mean_absolute_difference_in_changes_between_members_as_percent_of_their_mean_size": 0.8}}}]}